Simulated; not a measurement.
{"material": "Fm-3m Al(110) on Pnma MoO₃(100)", "family": "metals on semiconductors and insulators", "design": {"substrate": "MoO3", "film": "Al", "fit": 1}, "method": "One abrupt interface between two stoichiometric slabs in vacuum, at 0 K, with the film strained to the substrate. Indices are on the axes of each space group's standard setting. Each crystal was relaxed beforehand in r²SCAN+rVV10 in VASP. The learned potential PET-MAD ranked its faces and endings, and with D3 chose the arrangement, and but for magnetic metals and some other magnets set the film's thinning and inner displacements and each slab's far face, which DFT holds as they are. r²SCAN+rVV10 in our DFT code (PAW, 480 eV, dipole correction) relaxed up to 6 Å on each side of the interface, and the same atoms of each slab alone, for up to three pairs of endings. The values are those of the pair with the highest work of separation less the cost of its two cuts, which is the potential's less what the bare slabs gain in DFT. Band edges are those of the unstrained bulk crystals in HSE06, plus any spin–orbit shift from r²SCAN in VASP, lined up by the atoms' potentials in each slab's middle, and followed to the interface along any field there.", "check_against_measurements": {"summary": "The barriers were compared with published measurements on 249 pairs, whatever face was measured and with a pair's two barriers related by its measured gap, and were 0.45 eV off for electrons and 0.53 for holes (root mean square), with the largest misses on wide gaps. Their differences between two substrates under one metal beat predicting none, though for electrons only narrowly without the gaps of over 5 eV, but those between two metals on one substrate didn't: they were 0.44 eV off against 0.38, though 70% of those measured at 0.2 eV or more had the right sign. The works were compared with those of 62 pairs, mostly from liquid drops on ceramics or glass and then raised by 28% (the median by which the solid metals' calculated surface energies exceed their liquids' measured surface tensions), and were 0.76 J/m² too high on average, most of all on nitrides, SiC and diamond, and their differences were worse than predicting none (1.04 against 0.54 J/m²). The dipole is unchecked. Where two metals' barriers were calculated to differ by 0.65 eV or more, the measured difference was typically a third of that, so a ranking of metals is the calculation's, and may not hold in real contacts. The 25 electron barriers that were calculated at 0.6 eV or less, with 1.5 eV or more for holes, were 0.5 eV too low on average. About a fifth of the library was added after this comparison: most of its magnets, ordered alloys and semimetals, every crystal of over 24 atoms, and those with Pr, Nd or a noble gas. Eleven electron barriers with those metals, seven of them Cr's, were then 0.77 eV off, or 0.43 without Cr on BN, which was 2.2 eV too low. Three more were stopped unfinished.", "properties": {"electron barrier": {"bar": "missed, with an error in a change of substrate of 0.63 eV, against a bar of 0.40 and 1.31 for predicting no change", "least_change_taken_as_resolved": "0.65 eV"}, "hole barrier": {"bar": "missed, with an error in a change of substrate of 0.80 eV, against a bar of 0.40 and 1.71 for predicting no change", "least_change_taken_as_resolved": "0.8 eV"}}, "failed": {"a barrier's change between two metals on one substrate": "an error of 0.44 eV, against a bar of 0.40 and 0.38 for predicting no change", "work of separation": "an error in a change of 1.04 J/m², against a bar of 0.45 and 0.54 for predicting no change"}}, "known_limit": "Against measurements of liquid metals on crystals with a gap, this method's works of separation did worse than predicting no change. They are those of ideal, clean faces, and can be many times the measured ones, above all on diamond, SiC and nitrides.", "warnings": ["Nothing tests how far the two crystals would react in time, or whether this interface could be grown. Other faces, endings or oxygen contents can give very different values."], "caution": "Some of these results are doubtful; see the notes after them.", "substrate": {"formula": "MoO3", "space_group": "Pnma", "lattice_lengths_A": [13.616, 3.687, 3.901], "face": "(100)", "cells_in_the_ending": 1, "outer_planes_before_relaxing": "O, MoO at 1.8 Å, O at 2.2 Å", "on_the_relaxed_bare_face": "each element's outermost atom lies at a depth of 0.0 Å for O and 1.7 Å for Mo", "hse06_gap_eV": 3.2, "r2scan_rvv10_gap_without_spin_orbit_coupling_eV": 2.25, "spin_orbit_coupling_included": true, "bare_ionisation_energy_eV": 9.57, "bare_electron_affinity_eV": 6.37}, "film": {"formula": "Al", "space_group": "Fm-3m", "lattice_lengths_A": [3.978, 3.978, 3.978], "face": "(110)", "cells_in_the_ending": 1, "outer_planes_before_relaxing": "Al, Al at 1.4 Å, Al at 2.8 Å", "note": "The lattice lengths are the unstrained crystal's, and the bare levels the strained film's.", "bare_work_function_eV": 4.04}, "fit": "4 cells of Al(110) on 3 of MoO₃(100), with [001] along [001], in 43.2 Å² and 108 atoms; the film is strained by −1.7% and −1.9% in the plane and +2.0% along its normal", "values": {"electron_barrier_eV": 0.16, "hole_barrier_eV": 3.05, "work_of_separation_J_per_m2": 2.06, "shortest_distance_across_A": 1.72, "interface_dipole_eV": -2.49}, "standard_errors": {"electron_barrier_eV": 0.2, "hole_barrier_eV": 0.2, "interface_dipole_eV": 0.2}, "definitions": {"electron_barrier_eV": "The substrate's conduction edge less the Fermi level.", "hole_barrier_eV": "The Fermi level less the substrate's valence edge.", "work_of_separation_J_per_m2": "The energy to part the interface into two relaxed slabs, with the film still strained.", "shortest_distance_across_A": "The shortest distance between an atom of the substrate and one of the film.", "interface_dipole_eV": "How far joining raises the film's levels against the substrate's, from where a common vacuum level puts them.", "standard_errors": "Rough allowances for tied endings, a field in a slab, charge in r²SCAN's bands or a semimetal's gap on the k-mesh. They aren't statistical, and leave out the method's own error."}, "search": ["the learned potential PET-MAD, with D3's dispersion, relaxed 32 placings, and has a work of separation of 2.22 J/m² for this one", "MoO₃ ends, before relaxing and in one cell of its face, in O, MoO at 1.8 Å, O at 2.2 Å"], "other_endings": [], "bonding": "shortest distance across 1.72 Å (Al–O, the film's atom first); contacts within 1.17 times their covalent radii and 0.7 Å of both atoms' shortest: Al–O 16.2 per nm² at 1.72–2.04 Å", "structure": {"cell_A": [[0.0, 3.901, 0.0], [-11.061, 0.0, 0.0], [0.0, 0.0, 46.08]], "symbols": "O Mo O O O O Mo O O Mo O O O O Mo O O Mo O O O O Mo O O Mo O O O O Mo O O Mo O O O O Mo O O Mo O O O O Mo O O Mo O O O O Mo O O Mo O O O O Mo O O Mo O O O O Mo O Al Al Al Al Al Al Al Al Al Al Al Al Al Al Al Al Al Al Al Al Al Al Al Al Al Al Al Al Al Al Al Al Al Al Al Al", "substrate_atoms": 72, "positions_from_the_learned_potential_A": [[-6.45, 0.11, 6.64], [-6.45, 0.28, 8.3], [-6.46, 2.02, 8.51], [-4.61, 3.89, 8.84], [-6.46, 0.0, 10.68], [-4.61, 1.88, 10.98], [-4.61, 3.61, 11.2], [-4.61, 3.77, 12.87], [-6.45, 1.82, 13.46], [-6.45, 1.65, 15.13], [-6.45, 3.82, 15.35], [-4.61, 1.95, 15.66], [-6.45, 1.95, 17.48], [-4.61, 0.08, 17.79], [-4.61, 2.25, 18.01], [-4.61, 2.08, 19.68], [-6.45, 0.13, 20.27], [-6.46, 0.29, 21.93], [-6.46, 2.05, 22.14], [-4.57, 0.03, 22.57], [-6.49, 0.01, 24.16], [-4.63, 1.86, 24.59], [-4.62, 3.59, 24.69], [-5.17, 3.83, 26.43], [-2.77, 0.11, 6.64], [-2.77, 0.28, 8.3], [-2.77, 2.02, 8.51], [-0.93, 3.89, 8.84], [-2.77, 0.0, 10.68], [-0.93, 1.88, 10.98], [-0.92, 3.61, 11.2], [-0.92, 3.77, 12.87], [-2.77, 1.82, 13.46], [-2.77, 1.65, 15.13], [-2.77, 3.82, 15.35], [-0.92, 1.95, 15.66], [-2.77, 1.95, 17.48], [-0.92, 0.08, 17.79], [-0.92, 2.25, 18.01], [-0.92, 2.08, 19.68], [-2.77, 0.13, 20.27], [-2.75, 0.26, 21.92], [-2.74, 2.04, 22.19], [-0.93, 0.06, 22.69], [-2.82, 3.87, 24.84], [-0.9, 1.97, 24.82], [-0.91, 0.14, 24.79], [-0.6, 0.03, 26.88], [-10.14, 0.11, 6.64], [-10.14, 0.28, 8.3], [-10.14, 2.02, 8.51], [-8.3, 3.89, 8.84], [-10.14, 0.0, 10.68], [-8.3, 1.88, 10.98], [-8.3, 3.61, 11.2], [-8.3, 3.77, 12.87], [-10.14, 1.82, 13.46], [-10.14, 1.65, 15.13], [-10.14, 3.82, 15.35], [-8.3, 1.95, 15.66], [-10.14, 1.95, 17.48], [-8.3, 0.08, 17.79], [-8.3, 2.25, 18.01], [-8.3, 2.08, 19.68], [-10.14, 0.13, 20.27], [-10.15, 0.27, 21.92], [-10.17, 2.04, 22.18], [-8.34, 0.08, 22.6], [-10.03, 0.04, 24.64], [-8.06, 1.97, 25.36], [-8.25, 0.01, 24.8], [-8.45, 0.02, 26.89], [-2.16, 0.03, 39.44], [-3.54, 1.98, 38.07], [-2.16, 0.03, 36.6], [-3.54, 1.98, 35.19], [-2.16, 0.03, 33.74], [-3.56, 1.98, 32.3], [-2.14, 0.04, 30.93], [-3.43, 2.0, 29.39], [-1.95, 0.04, 28.09], [-4.92, 0.03, 39.44], [-6.3, 1.98, 38.07], [-4.92, 0.03, 36.6], [-6.31, 1.98, 35.19], [-4.92, 0.03, 33.74], [-6.29, 1.98, 32.28], [-4.94, 0.03, 30.81], [-6.33, 1.98, 29.32], [-4.69, 0.06, 28.09], [-7.69, 0.03, 39.44], [-9.07, 1.98, 38.07], [-7.69, 0.03, 36.6], [-9.07, 1.98, 35.19], [-7.69, 0.03, 33.74], [-9.06, 1.98, 32.35], [-7.66, 0.03, 30.88], [-9.1, 1.98, 29.54], [-7.98, 1.96, 27.16], [-10.45, 0.03, 39.44], [-0.77, 1.98, 38.07], [-10.45, 0.03, 36.6], [-0.78, 1.98, 35.19], [-10.45, 0.03, 33.74], [-0.78, 1.98, 32.35], [-10.41, 0.03, 30.91], [-0.72, 1.98, 29.6], [-10.12, 0.02, 27.84]], "relaxed_positions_A": [[-6.45, 0.11, 6.64], [-6.45, 0.28, 8.3], [-6.46, 2.02, 8.51], [-4.61, 3.89, 8.84], [-6.46, 0.0, 10.68], [-4.61, 1.88, 10.98], [-4.61, 3.61, 11.2], [-4.61, 3.77, 12.87], [-6.45, 1.82, 13.46], [-6.45, 1.65, 15.13], [-6.45, 3.82, 15.35], [-4.61, 1.95, 15.66], [-6.45, 1.95, 17.48], [-4.61, 0.08, 17.79], [-4.61, 2.25, 18.01], [-4.61, 2.08, 19.68], [-6.45, 0.13, 20.27], [-6.44, 0.32, 21.93], [-6.41, 2.12, 22.14], [-4.51, 0.17, 22.61], [-6.46, 0.14, 24.15], [-4.6, 2.03, 24.66], [-4.63, 3.77, 24.73], [-5.26, 4.01, 26.47], [-2.77, 0.11, 6.64], [-2.77, 0.28, 8.3], [-2.77, 2.02, 8.51], [-0.93, 3.89, 8.84], [-2.77, 0.0, 10.68], [-0.93, 1.88, 10.98], [-0.92, 3.61, 11.2], [-0.92, 3.77, 12.87], [-2.77, 1.82, 13.46], [-2.77, 1.65, 15.13], [-2.77, 3.82, 15.35], [-0.92, 1.95, 15.66], [-2.77, 1.95, 17.48], [-0.92, 0.08, 17.79], [-0.92, 2.25, 18.01], [-0.92, 2.08, 19.68], [-2.77, 0.13, 20.27], [-2.75, -0.05, 21.92], [-2.7, 2.09, 22.17], [-0.98, 0.2, 22.72], [-2.81, 4.04, 24.9], [-0.9, 2.18, 24.82], [-0.92, 0.43, 24.74], [-0.56, 0.2, 26.84], [-10.14, 0.11, 6.64], [-10.14, 0.28, 8.3], [-10.14, 2.02, 8.51], [-8.3, 3.89, 8.84], [-10.14, 0.0, 10.68], [-8.3, 1.88, 10.98], [-8.3, 3.61, 11.2], [-8.3, 3.77, 12.87], [-10.14, 1.82, 13.46], [-10.14, 1.65, 15.13], [-10.14, 3.82, 15.35], [-8.3, 1.95, 15.66], [-10.14, 1.95, 17.48], [-8.3, 0.08, 17.79], [-8.3, 2.25, 18.01], [-8.3, 2.08, 19.68], [-10.14, 0.13, 20.27], [-10.16, 0.08, 21.93], [-10.21, 2.13, 22.22], [-8.32, 0.18, 22.54], [-10.07, 0.2, 24.6], [-8.05, 2.09, 25.31], [-8.27, 0.12, 24.71], [-8.46, 0.14, 26.83], [-2.14, 0.17, 39.53], [-3.52, 2.12, 38.16], [-2.14, 0.17, 36.69], [-3.52, 2.11, 35.28], [-2.14, 0.17, 33.83], [-3.54, 2.12, 32.37], [-2.14, 0.17, 30.94], [-3.41, 2.13, 29.39], [-1.92, 0.17, 28.03], [-4.9, 0.17, 39.53], [-6.29, 2.12, 38.16], [-4.91, 0.17, 36.69], [-6.29, 2.11, 35.28], [-4.91, 0.17, 33.83], [-6.29, 2.11, 32.3], [-4.91, 0.17, 30.83], [-6.31, 2.12, 29.31], [-4.68, 0.18, 28.09], [-7.67, 0.17, 39.53], [-9.05, 2.12, 38.16], [-7.67, 0.17, 36.69], [-9.05, 2.11, 35.28], [-7.67, 0.17, 33.83], [-9.03, 2.12, 32.38], [-7.66, 0.16, 30.89], [-9.09, 2.11, 29.5], [-7.93, 2.08, 27.09], [-10.44, 0.17, 39.53], [-0.76, 2.12, 38.16], [-10.44, 0.17, 36.69], [-0.76, 2.11, 35.28], [-10.44, 0.17, 33.83], [-0.77, 2.12, 32.39], [-10.39, 0.17, 30.87], [-0.71, 2.12, 29.58], [-10.08, 0.16, 27.78]], "largest_force_eV_per_A": 0.067}, "notes_on_the_results": {"warnings": ["The Fermi level has reached r²SCAN's own conduction band, whose carriers hold it back, so the barriers are less sure. The edges are read just behind the relaxed atoms.", "The joined cell has rearranged, moving an atom of Al in Al by 2.2 Å, and another search could end elsewhere."]}, "run_times": ["structure search with the learned potential PET-MAD and D3 (108 atoms): 194 s on 16 vCPUs (Intel Xeon).", "r²SCAN+rVV10 potentials and edges of a bulk crystal in our DFT code (16 atoms): 6 s on 16 vCPUs (AMD EPYC).", "HSE06 band edges of a bulk crystal in our DFT code (16 atoms): 13 s on 16 vCPUs (Intel Xeon).", "r²SCAN+rVV10 relaxation of a slab in our DFT code, 3 runs (36 to 108 atoms): 33 to 454 s each on 16 vCPUs (AMD EPYC).", "r²SCAN+rVV10 single point of a slab in our DFT code, 3 runs (36 to 108 atoms): 13 to 248 s each on 16 vCPUs (AMD EPYC, Intel Xeon)."]}